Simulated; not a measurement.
{"formula": "Nb5AlP2", "space_group": "I4/mcm", "property": "plasma frequency and Fermi velocity", "method": {"name": "r²SCAN", "program": "The DFT code and BoltzTraP2 26.3.1", "known_error": "In our tests on 28 metals, its plasma frequencies missed the measured ones by 13% in the median and were mostly too high, most of all in the magnets Fe and FeSn, at 1.7 and 2.6 times the measured."}, "notes": ["BoltzTraP2 interpolated the bands from 520 irreducible k-points. The sums over the Fermi surface are at 300 K, without spin–orbit coupling. The plasma frequency is Drude's, unscreened. All electrons are taken to have one mean free path λ, which isn't calculated. Correlations that make electrons heavier are left out."], "values": {"plasma_frequency_eV": 3.94, "rms_fermi_velocity_1e5_m_per_s": 4.54, "resistivity_times_mean_free_path_1e-16_ohm_m2": 15.3, "lowest_plasma_frequency_eV": 3.79, "highest_plasma_frequency_eV": 4.24, "resistivity_times_mean_free_path_along_best_axis_1e-16_ohm_m2": 13.3, "resistivity_times_mean_free_path_along_worst_axis_1e-16_ohm_m2": 16.6}, "structure": {"cell": {"a": 6.629, "c": 11.722}, "sites": [["Nb", "4c", 0, 0, 0], ["Nb", "16l", 0.1591, 0.6591, 0.1434], ["Al", "4a", 0, 0, 0.25], ["P", "8h", 0.3624, 0.8624, 0]], "relaxed_in": "r²SCAN", "starting_structure": "a guess, made by putting other elements into another crystal's structure, and relaxing or resizing it with learned potentials"}, "ground_state": {"method": "r²SCAN", "program": "dft", "energy_above_hull_meV_per_atom": 17, "magnetic_order": "none"}, "notes_on_the_results": {"notes": ["The plasma frequency is 3.79 eV in the ab plane and 4.24 along c, with a root mean square of 3.94. On their own k-mesh, these sums have 0.46 states per eV and atom at the Fermi level.", "The resistivity times λ is 16.6 × 10⁻¹⁶ Ω m² in the ab plane and 13.3 along c, with a harmonic mean of 15.3."]}, "run_times": {"this_property": ["r²SCAN single point with band energies, 7 runs (16 atoms, 200 k-points): from 9 s (bands at 38 k-points) to 27 s (bands at 320 k-points) on 16 vCPUs (AMD EPYC), summing to 2.1 min.", "BoltzTraP2, band interpolation and Boltzmann transport, 4 runs (16 atoms, 8 bands): from 3 s (38 irreducible k-points) to 6 s (520 irreducible k-points) on 4 vCPUs (AMD EPYC), summing to 16 s.", "Together these used 35 vCPU-minutes."]}}